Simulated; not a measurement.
{"material": "R-3m RbSmS₂(0001) on P2₁/m HfSe₃(001)", "family": "junctions of semiconductors and insulators", "design": {"substrate": "HfSe3", "film": "RbSmS2", "fit": 1}, "method": "One abrupt interface between two stoichiometric slabs in vacuum, at 0 K, with the film strained to the substrate. Indices are on the axes of each space group's standard setting. Each crystal was relaxed beforehand in r²SCAN+rVV10 in VASP. The learned potential PET-MAD ranked its faces and endings, and with D3 chose the arrangement, and but for magnetic metals and some other magnets set the film's thinning and inner displacements and each slab's far face, which DFT holds as they are. r²SCAN+rVV10 in our DFT code (PAW, 480 eV, dipole correction) relaxed up to 6 Å on each side of the interface, and the same atoms of each slab alone, for up to three pairs of endings. The values are those of the pair with the highest work of separation less the cost of its two cuts, which is the potential's less what the bare slabs gain in DFT. Band edges are those of the unstrained bulk crystals in HSE06, plus any spin–orbit shift from r²SCAN in VASP, lined up by the atoms' potentials in each slab's middle, and followed to the interface along any field there.", "check_against_measurements": {"summary": "The valence offsets were compared with published measurements on 103 pairs, whatever face was measured, and the conduction offsets on 40, many of them derived from measured gaps. They were 0.91 and 0.93 eV off (root mean square). Half of the valence offsets were within 0.38 eV, but 19 missed by over 1 eV, and the worst by 3.9 eV. Sorted afterwards, those with a face that is said to be made neutral by a partly filled plane, or with a warning of a field, did no better than predicting no change, and those with a gap of over 6 eV were about 1.2 eV off. The work and the dipole are unchecked. About a fifth of the library was added after this comparison: most of its magnets, ordered alloys and semimetals, every crystal of over 24 atoms, and those with Pr, Nd or a noble gas.", "properties": {"valence offset": {"bar": "missed, with a mean error in a change of 0.92 eV, against a bar of 0.35 and 1.76 for predicting no change", "least_change_taken_as_resolved": "0.95 eV"}, "conduction offset": {"bar": "missed, with a mean error in a change of 0.70 eV, against a bar of 0.35 and 1.42 for predicting no change", "least_change_taken_as_resolved": "0.95 eV"}}}, "known_limit": "Where our DFT code holds a lanthanide's 4f shell in the core, it uses pslibrary's PAW files with an added f projector. That projector was set by agreement with VASP, so a repeat in VASP isn't wholly independent.", "warnings": ["The 4f electrons of Sm are held in the core, as for a trivalent atom, by pslibrary's PAW files with an added f projector that was set by agreement with VASP.", "Nothing tests how far the two crystals would react in time, or whether this interface could be grown. Other faces, endings or oxygen contents can give very different values."], "caution": "Some of these results are doubtful; see the notes after them.", "substrate": {"formula": "HfSe3", "space_group": "P2_1/m", "lattice_lengths_A": [5.377, 3.723, 9.495], "face": "(001)", "cells_in_the_ending": 1, "outer_planes_before_relaxing": "Se₂, Hf at 1.6 Å, Se at 2.6 Å", "on_the_relaxed_bare_face": "each element's outermost atom lies at a depth of 0.0 Å for Se and 1.6 Å for Hf", "hse06_gap_eV": 0.83, "r2scan_rvv10_gap_without_spin_orbit_coupling_eV": 0.45, "spin_orbit_coupling_included": true, "bare_ionisation_energy_eV": 5.63, "bare_electron_affinity_eV": 4.8}, "film": {"formula": "RbSmS2", "space_group": "R-3m", "lattice_lengths_A": [4.138, 4.138, 22.897], "face": "(0001)", "cells_in_the_ending": 2, "outer_planes_before_relaxing": "Rb, S₂ at 2.3 Å", "on_the_relaxed_bare_face": "each element's outermost atom lies at a depth of 0.0 Å for Rb, 1.9 Å for S and 3.4 Å for Sm", "note": "The lattice lengths are the unstrained crystal's, and the bare levels the strained film's.", "hse06_gap_eV": 3.09, "r2scan_rvv10_gap_without_spin_orbit_coupling_eV": 2.55, "spin_orbit_coupling_included": true, "bare_ionisation_energy_eV": 2.38, "bare_electron_affinity_eV": -0.71}, "fit": "8 cells of RbSmS₂(0001) on 6 of HfSe₃(001), with [1-100] along [010], in 120.1 Å² and 240 atoms; the film is strained by +3.9% and −2.6% in the plane and −0.2% along its normal", "values": {"valence_offset_eV": 0.1, "conduction_offset_eV": 2.36, "work_of_separation_J_per_m2": 0.35, "shortest_distance_across_A": 3.43, "interface_dipole_eV": -3.15, "alignment": "between types I and II, as the two valence edges are nearly level"}, "standard_errors": {}, "definitions": {"valence_offset_eV": "The film's valence edge less the substrate's.", "conduction_offset_eV": "The film's conduction edge less the substrate's.", "work_of_separation_J_per_m2": "The energy to part the interface into two relaxed slabs, with the film still strained.", "shortest_distance_across_A": "The shortest distance between an atom of the substrate and one of the film.", "interface_dipole_eV": "How far joining raises the film's levels against the substrate's, from where a common vacuum level puts them."}, "search": ["the learned potential PET-MAD, with D3's dispersion, relaxed 32 placings, and has a work of separation of 0.50 J/m² for this one", "HfSe₃ ends, before relaxing and in one cell of its face, in Se₂, Hf at 1.6 Å, Se at 2.6 Å", "RbSmS₂(0001) is made neutral by a partly filled outer plane, and ends, before relaxing and in 2 cells of its face, in Rb, S₂ at 2.3 Å", "the potential has no spin, and was given Y in place of Sm"], "other_endings": [], "bonding": "shortest distance across 3.43 Å (Rb–Se, the film's atom first); contacts within 1.17 times their covalent radii and 0.7 Å of both atoms' shortest: Rb–Se 10.0 per nm² at 3.43–3.76 Å", "structure": {"cell_A": [[7.446, 0.0, 0.0], [0.0, 16.13, 0.0], [0.0, 0.0, 64.0]], "symbols": "Se Se Hf Se Se Hf Se Se Se Se Hf Se Se Hf Se Se Se Se Hf Se Se Hf Se Se Se Se Hf Se Se Hf Se Se Se Se Hf Se Se Hf Se Se Se Se Hf Se Se Hf Se Se Se Se Hf Se Se Hf Se Se Se Se Hf Se Se Hf Se Se Se Se Hf Se Se Hf Se Se Se Se Hf Se Se Hf Se Se Se Se Hf Se Se Hf Se Se Se Se Hf Se Se Hf Se Se Se Se Hf Se Se Hf Se Se Se Se Hf Se Se Hf Se Se Se Se Hf Se Se Hf Se Se Se Se Hf Se Se Hf Se Se Se Se Hf Se Se Hf Se Se Se Se Hf Se Se Hf Se Se Rb S S Sm Sm S S Rb Rb S S Sm Sm S S Rb Rb S S Sm Sm S S Rb Rb S S Sm Sm S S Rb Rb S S Sm Sm S S Rb Rb S S Sm Sm S S Rb Rb S S Sm Sm S S Rb Rb S S Sm Sm S S Rb Rb S S Sm Sm S S Rb Rb S S Sm Sm S S Rb Rb S S Sm Sm S S Rb Rb S S Sm Sm S S Rb", "substrate_atoms": 144, "positions_from_the_learned_potential_A": [[0.93, 5.16, 7.07], [0.92, 2.14, 7.09], [2.79, 0.96, 8.69], [2.79, 3.65, 9.68], [0.93, 0.96, 10.66], [0.93, 3.65, 11.65], [2.79, 2.45, 13.25], [2.79, 4.82, 13.28], [0.93, 1.01, 16.49], [0.93, 3.38, 16.52], [2.79, 2.18, 18.12], [2.79, 4.88, 19.1], [0.93, 2.18, 20.09], [0.93, 4.88, 21.07], [2.79, 3.68, 22.66], [2.79, 0.67, 22.7], [0.93, 2.24, 25.91], [0.93, 4.61, 25.94], [2.79, 3.42, 27.54], [2.79, 0.73, 28.53], [0.92, 3.41, 29.49], [0.97, 0.73, 30.52], [2.82, 4.76, 32.02], [2.8, 2.06, 32.07], [0.93, 10.54, 7.07], [0.92, 7.52, 7.09], [2.79, 6.34, 8.69], [2.79, 9.03, 9.68], [0.93, 6.33, 10.66], [0.93, 9.02, 11.65], [2.79, 7.83, 13.25], [2.79, 10.19, 13.28], [0.93, 6.39, 16.49], [0.93, 8.75, 16.52], [2.79, 7.56, 18.12], [2.79, 10.25, 19.1], [0.93, 7.56, 20.09], [0.93, 10.25, 21.07], [2.79, 9.06, 22.66], [2.79, 6.05, 22.7], [0.93, 7.62, 25.91], [0.93, 9.99, 25.94], [2.79, 8.79, 27.54], [2.79, 6.11, 28.51], [0.92, 8.79, 29.5], [0.97, 6.1, 30.51], [2.8, 10.17, 32.06], [2.8, 7.41, 32.05], [0.93, 15.92, 7.07], [0.92, 12.9, 7.09], [2.79, 11.71, 8.69], [2.79, 14.4, 9.68], [0.93, 11.71, 10.66], [0.93, 14.4, 11.65], [2.79, 13.2, 13.25], [2.79, 15.57, 13.28], [0.93, 11.77, 16.49], [0.93, 14.13, 16.52], [2.79, 12.94, 18.12], [2.79, 15.63, 19.1], [0.93, 12.94, 20.09], [0.93, 15.63, 21.07], [2.79, 14.44, 22.66], [2.79, 11.42, 22.7], [0.93, 13.0, 25.91], [0.93, 15.36, 25.94], [2.79, 14.17, 27.54], [2.79, 11.48, 28.52], [0.92, 14.17, 29.49], [0.97, 11.48, 30.51], [2.8, 15.51, 32.06], [2.82, 12.82, 32.02], [4.66, 5.16, 7.07], [4.65, 2.14, 7.09], [6.51, 0.96, 8.69], [6.52, 3.65, 9.68], [4.65, 0.96, 10.66], [4.65, 3.65, 11.65], [6.52, 2.45, 13.25], [6.52, 4.82, 13.28], [4.65, 1.01, 16.49], [4.65, 3.38, 16.52], [6.52, 2.18, 18.12], [6.52, 4.88, 19.1], [4.65, 2.18, 20.09], [4.65, 4.88, 21.07], [6.52, 3.68, 22.66], [6.52, 0.67, 22.7], [4.65, 2.24, 25.91], [4.65, 4.61, 25.94], [6.52, 3.42, 27.54], [6.52, 0.73, 28.56], [4.67, 3.41, 29.49], [4.61, 0.73, 30.53], [6.5, 4.91, 32.08], [6.52, 1.9, 32.15], [4.66, 10.54, 7.07], [4.65, 7.52, 7.09], [6.51, 6.34, 8.69], [6.52, 9.03, 9.68], [4.65, 6.33, 10.66], [4.65, 9.02, 11.65], [6.52, 7.83, 13.25], [6.52, 10.19, 13.28], [4.65, 6.39, 16.49], [4.65, 8.75, 16.52], [6.52, 7.56, 18.12], [6.52, 10.25, 19.1], [4.65, 7.56, 20.09], [4.65, 10.25, 21.07], [6.52, 9.06, 22.66], [6.52, 6.05, 22.7], [4.65, 7.62, 25.91], [4.65, 9.99, 25.94], [6.52, 8.79, 27.54], [6.52, 6.11, 28.55], [4.66, 8.79, 29.5], [4.62, 6.11, 30.5], [6.52, 10.31, 32.15], [6.52, 7.27, 32.15], [4.66, 15.92, 7.07], [4.65, 12.9, 7.09], [6.51, 11.71, 8.69], [6.52, 14.4, 9.68], [4.65, 11.71, 10.66], [4.65, 14.4, 11.65], [6.52, 13.2, 13.25], [6.52, 15.57, 13.28], [4.65, 11.77, 16.49], [4.65, 14.13, 16.52], [6.52, 12.94, 18.12], [6.52, 15.63, 19.1], [4.65, 12.94, 20.09], [4.65, 15.63, 21.07], [6.52, 14.44, 22.66], [6.52, 11.42, 22.7], [4.65, 13.0, 25.91], [4.65, 15.36, 25.94], [6.52, 14.17, 27.54], [6.52, 11.48, 28.55], [4.67, 14.17, 29.49], [4.62, 11.47, 30.51], [6.51, 15.67, 32.13], [6.5, 12.66, 32.1], [1.44, 0.62, 56.93], [3.81, 0.62, 54.89], [0.13, 2.64, 54.92], [6.26, 0.62, 53.53], [2.6, 2.63, 53.44], [1.3, 0.62, 52.04], [5.06, 2.64, 52.05], [0.03, 2.64, 49.76], [3.76, 0.62, 49.76], [2.51, 2.64, 47.45], [6.24, 0.62, 47.45], [5.0, 2.64, 45.95], [1.28, 0.62, 45.95], [0.04, 2.64, 44.46], [3.76, 0.62, 44.46], [6.24, 0.62, 42.15], [2.52, 2.64, 42.15], [1.23, 0.62, 39.97], [4.92, 2.64, 39.94], [3.73, 0.62, 38.4], [7.4, 2.63, 38.51], [6.19, 0.62, 37.11], [2.4, 2.64, 37.08], [1.12, 0.63, 34.92], [1.44, 4.65, 56.93], [3.81, 4.65, 54.89], [0.13, 6.67, 54.92], [6.26, 4.65, 53.53], [2.6, 6.67, 53.44], [1.3, 4.65, 52.04], [5.06, 6.67, 52.05], [0.03, 6.67, 49.76], [3.76, 4.65, 49.76], [2.51, 6.67, 47.45], [6.24, 4.65, 47.45], [5.0, 6.67, 45.95], [1.28, 4.65, 45.95], [0.04, 6.67, 44.46], [3.76, 4.65, 44.46], [6.24, 4.65, 42.15], [2.52, 6.67, 42.15], [1.23, 4.66, 39.96], [4.92, 6.67, 39.93], [3.72, 4.65, 38.4], [7.4, 6.67, 38.49], [6.18, 4.65, 37.12], [2.39, 6.67, 37.06], [1.08, 4.62, 34.94], [1.44, 8.68, 56.93], [3.81, 8.68, 54.89], [0.13, 10.7, 54.92], [6.26, 8.68, 53.53], [2.6, 10.7, 53.44], [1.3, 8.69, 52.04], [5.06, 10.7, 52.05], [0.03, 10.7, 49.76], [3.76, 8.69, 49.76], [2.51, 10.7, 47.45], [6.24, 8.69, 47.45], [5.0, 10.7, 45.95], [1.28, 8.69, 45.95], [0.04, 10.7, 44.46], [3.76, 8.69, 44.46], [6.24, 8.69, 42.15], [2.52, 10.7, 42.15], [1.23, 8.68, 39.96], [4.92, 10.69, 39.94], [3.73, 8.68, 38.39], [7.4, 10.7, 38.5], [6.19, 8.69, 37.09], [2.39, 10.7, 37.07], [1.09, 8.7, 34.87], [1.44, 12.71, 56.93], [3.81, 12.72, 54.89], [0.13, 14.73, 54.92], [6.26, 12.71, 53.53], [2.6, 14.73, 53.44], [1.3, 12.72, 52.04], [5.06, 14.73, 52.05], [0.03, 14.73, 49.76], [3.76, 12.72, 49.76], [2.51, 14.73, 47.45], [6.24, 12.72, 47.45], [5.0, 14.73, 45.95], [1.28, 12.72, 45.95], [0.04, 14.73, 44.46], [3.76, 12.72, 44.46], [6.24, 12.72, 42.15], [2.52, 14.73, 42.15], [1.23, 12.72, 39.97], [4.92, 14.73, 39.94], [3.72, 12.71, 38.41], [7.4, 14.73, 38.51], [6.18, 12.72, 37.12], [2.4, 14.74, 37.08], [1.08, 12.73, 34.94]], "relaxed_positions_A": [[0.93, 5.16, 7.07], [0.92, 2.14, 7.09], [2.79, 0.96, 8.69], [2.79, 3.65, 9.68], [0.93, 0.96, 10.66], [0.93, 3.65, 11.65], [2.79, 2.45, 13.25], [2.79, 4.82, 13.28], [0.93, 1.01, 16.49], [0.93, 3.38, 16.52], [2.79, 2.18, 18.12], [2.79, 4.88, 19.1], [0.93, 2.18, 20.09], [0.93, 4.88, 21.07], [2.79, 3.68, 22.66], [2.79, 0.67, 22.7], [0.93, 2.24, 25.91], [0.93, 4.61, 25.94], [2.79, 3.42, 27.54], [2.79, 0.73, 28.52], [0.92, 3.42, 29.5], [0.95, 0.73, 30.5], [2.81, 4.82, 32.03], [2.79, 2.01, 32.07], [0.93, 10.54, 7.07], [0.92, 7.52, 7.09], [2.79, 6.34, 8.69], [2.79, 9.03, 9.68], [0.93, 6.33, 10.66], [0.93, 9.02, 11.65], [2.79, 7.83, 13.25], [2.79, 10.19, 13.28], [0.93, 6.39, 16.49], [0.93, 8.75, 16.52], [2.79, 7.56, 18.12], [2.79, 10.25, 19.1], [0.93, 7.56, 20.09], [0.93, 10.25, 21.07], [2.79, 9.06, 22.66], [2.79, 6.05, 22.7], [0.93, 7.62, 25.91], [0.93, 9.99, 25.94], [2.79, 8.79, 27.54], [2.79, 6.11, 28.51], [0.92, 8.79, 29.5], [0.96, 6.11, 30.5], [2.79, 10.21, 32.08], [2.79, 7.38, 32.07], [0.93, 15.92, 7.07], [0.92, 12.9, 7.09], [2.79, 11.71, 8.69], [2.79, 14.4, 9.68], [0.93, 11.71, 10.66], [0.93, 14.4, 11.65], [2.79, 13.2, 13.25], [2.79, 15.57, 13.28], [0.93, 11.77, 16.49], [0.93, 14.13, 16.52], [2.79, 12.94, 18.12], [2.79, 15.63, 19.1], [0.93, 12.94, 20.09], [0.93, 15.63, 21.07], [2.79, 14.44, 22.66], [2.79, 11.42, 22.7], [0.93, 13.0, 25.91], [0.93, 15.36, 25.94], [2.79, 14.17, 27.54], [2.79, 11.48, 28.51], [0.92, 14.17, 29.5], [0.96, 11.48, 30.5], [2.79, 15.57, 32.06], [2.81, 12.77, 32.03], [4.66, 5.16, 7.07], [4.65, 2.14, 7.09], [6.51, 0.96, 8.69], [6.52, 3.65, 9.68], [4.65, 0.96, 10.66], [4.65, 3.65, 11.65], [6.52, 2.45, 13.25], [6.52, 4.82, 13.28], [4.65, 1.01, 16.49], [4.65, 3.38, 16.52], [6.52, 2.18, 18.12], [6.52, 4.88, 19.1], [4.65, 2.18, 20.09], [4.65, 4.88, 21.07], [6.52, 3.68, 22.66], [6.52, 0.67, 22.7], [4.65, 2.24, 25.91], [4.65, 4.61, 25.94], [6.52, 3.42, 27.54], [6.51, 0.73, 28.54], [4.66, 3.41, 29.5], [4.63, 0.73, 30.51], [6.5, 4.92, 32.08], [6.52, 1.91, 32.14], [4.66, 10.54, 7.07], [4.65, 7.52, 7.09], [6.51, 6.34, 8.69], [6.52, 9.03, 9.68], [4.65, 6.33, 10.66], [4.65, 9.02, 11.65], [6.52, 7.83, 13.25], [6.52, 10.19, 13.28], [4.65, 6.39, 16.49], [4.65, 8.75, 16.52], [6.52, 7.56, 18.12], [6.52, 10.25, 19.1], [4.65, 7.56, 20.09], [4.65, 10.25, 21.07], [6.52, 9.06, 22.66], [6.52, 6.05, 22.7], [4.65, 7.62, 25.91], [4.65, 9.99, 25.94], [6.52, 8.79, 27.54], [6.51, 6.11, 28.53], [4.66, 8.79, 29.5], [4.63, 6.11, 30.49], [6.52, 10.31, 32.14], [6.51, 7.28, 32.13], [4.66, 15.92, 7.07], [4.65, 12.9, 7.09], [6.51, 11.71, 8.69], [6.52, 14.4, 9.68], [4.65, 11.71, 10.66], [4.65, 14.4, 11.65], [6.52, 13.2, 13.25], [6.52, 15.57, 13.28], [4.65, 11.77, 16.49], [4.65, 14.13, 16.52], [6.52, 12.94, 18.12], [6.52, 15.63, 19.1], [4.65, 12.94, 20.09], [4.65, 15.63, 21.07], [6.52, 14.44, 22.66], [6.52, 11.42, 22.7], [4.65, 13.0, 25.91], [4.65, 15.36, 25.94], [6.52, 14.17, 27.54], [6.51, 11.48, 28.54], [4.66, 14.17, 29.5], [4.63, 11.47, 30.5], [6.51, 15.67, 32.12], [6.5, 12.67, 32.08], [1.41, 0.62, 57.15], [3.78, 0.62, 55.11], [0.11, 2.63, 55.14], [6.23, 0.61, 53.75], [2.57, 2.63, 53.66], [1.27, 0.62, 52.27], [5.03, 2.64, 52.27], [0.0, 2.64, 49.98], [3.73, 0.62, 49.98], [2.48, 2.64, 47.67], [6.21, 0.62, 47.67], [4.97, 2.64, 46.18], [1.25, 0.62, 46.18], [0.01, 2.64, 44.68], [3.73, 0.62, 44.68], [6.21, 0.62, 42.37], [2.49, 2.64, 42.37], [1.21, 0.62, 40.1], [4.88, 2.64, 40.08], [3.67, 0.62, 38.52], [7.35, 2.64, 38.61], [6.12, 0.62, 37.14], [2.32, 2.63, 37.12], [1.07, 0.63, 34.96], [1.41, 4.65, 57.15], [3.78, 4.65, 55.11], [0.11, 6.67, 55.14], [6.23, 4.65, 53.75], [2.57, 6.66, 53.66], [1.27, 4.65, 52.27], [5.03, 6.67, 52.27], [0.0, 6.67, 49.98], [3.73, 4.65, 49.98], [2.48, 6.67, 47.67], [6.21, 4.65, 47.67], [4.97, 6.67, 46.18], [1.25, 4.65, 46.18], [0.01, 6.67, 44.68], [3.73, 4.65, 44.68], [6.21, 4.65, 42.37], [2.49, 6.67, 42.37], [1.21, 4.66, 40.1], [4.89, 6.67, 40.07], [3.66, 4.66, 38.51], [7.35, 6.67, 38.6], [6.12, 4.65, 37.14], [2.32, 6.67, 37.1], [1.04, 4.63, 34.96], [1.41, 8.68, 57.15], [3.78, 8.68, 55.11], [0.11, 10.7, 55.14], [6.23, 8.68, 53.75], [2.57, 10.7, 53.66], [1.27, 8.68, 52.27], [5.03, 10.7, 52.27], [0.0, 10.7, 49.98], [3.73, 8.68, 49.98], [2.48, 10.7, 47.67], [6.21, 8.68, 47.67], [4.97, 10.7, 46.18], [1.25, 8.68, 46.18], [0.01, 10.7, 44.68], [3.73, 8.68, 44.68], [6.21, 8.68, 42.37], [2.49, 10.7, 42.37], [1.21, 8.68, 40.09], [4.88, 10.7, 40.07], [3.67, 8.68, 38.5], [7.35, 10.7, 38.6], [6.12, 8.69, 37.12], [2.32, 10.7, 37.1], [1.05, 8.7, 34.9], [1.41, 12.71, 57.15], [3.78, 12.72, 55.11], [0.11, 14.73, 55.14], [6.23, 12.71, 53.75], [2.57, 14.73, 53.66], [1.27, 12.72, 52.27], [5.03, 14.73, 52.27], [0.0, 14.73, 49.98], [3.73, 12.72, 49.98], [2.48, 14.73, 47.67], [6.21, 12.72, 47.67], [4.97, 14.73, 46.18], [1.25, 12.72, 46.18], [0.01, 14.73, 44.68], [3.73, 12.72, 44.68], [6.21, 12.72, 42.37], [2.49, 14.73, 42.37], [1.21, 12.71, 40.1], [4.88, 14.73, 40.08], [3.67, 12.71, 38.51], [7.35, 14.73, 38.61], [6.12, 12.72, 37.14], [2.32, 14.73, 37.11], [1.04, 12.72, 34.97]], "largest_force_eV_per_A": 0.017}, "notes_on_the_results": {"warnings": ["RbSmS₂'s bare levels, and so the dipole, are those of its partly filled plane, and may be far from a real surface's. So may the line-up, where the crystals hardly bond."]}, "run_times": ["structure search with the learned potential PET-MAD and D3 (240 atoms): 250 s on 16 vCPUs (AMD EPYC).", "r²SCAN+rVV10 potentials and edges of a bulk crystal in our DFT code, 2 runs (4 to 8 atoms): 6 to 11 s each on 16 vCPUs (AMD EPYC).", "HSE06 band edges of a bulk crystal in our DFT code (8 atoms): 15 s on 16 vCPUs (AMD EPYC).", "HSE06 band edges of a bulk crystal in our DFT code (4 atoms): 29 s on 16 vCPUs (AMD EPYC).", "r²SCAN+rVV10 relaxation of a slab in our DFT code, 2 runs (240 atoms): 1,780 to 3,673 s each on 60 vCPUs (Intel Xeon).", "r²SCAN+rVV10 single point of a slab in our DFT code (240 atoms): 827 s on 60 vCPUs (Intel Xeon).", "r²SCAN+rVV10 relaxation of a slab in our DFT code, 2 runs (96 to 144 atoms): 272 to 1,193 s each on 16 vCPUs (Intel Xeon).", "r²SCAN+rVV10 single point of a slab in our DFT code, 2 runs (96 to 144 atoms): 102 to 292 s each on 16 vCPUs (AMD EPYC, Intel Xeon).", "r²SCAN+rVV10 relaxation of a slab in our DFT code, with no result as it stopped with an error, 4 runs: 637 to 1,071 s each on 16 vCPUs (Intel Xeon)."]}